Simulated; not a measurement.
{"property": "nucleation of a metal on a surface: a small cluster, flat against heaped", "metal": "Bi", "atoms": 6, "substrate": "monolayer 1T-PtSe₂", "series": ["Bi clusters on monolayer 1T-PtSe₂, by the number of atoms", "Clusters of 6 atoms on monolayer 1T-PtSe₂, by the metal", "Clusters of 6 Bi atoms, by the substrate"], "slab": "It's one free-standing layer. Its cell has 48 atoms.", "method": "Plane-wave PAW DFT, with a dipole correction, a 2×2 k-mesh and 0.03 eV of Gaussian smearing, from which the energies are extrapolated to none. r²SCAN+rVV10 (cutoff 570 eV) chose the structures. PBEsol (420 eV) and rev-vdW-DF2 (420 eV) relaxed those again wherever they give a value, with no wider search. Each of these has its own lattice constant. HSE06+D3(BJ) (420 eV) gives single points on r²SCAN+rVV10's structures. In the DFT code each final energy had a search for lower electronic states with collinear spins, which doesn't try every magnetic order. There is no spin–orbit, zero-point or thermal term, and no vibrations were calculated. The free atom is in each method's lowest state, which needn't be the real atom's.", "search": "The learned potentials PET-MAD-S v1.6.0 and PET-OMat-S v1.0.0 (with D3) and a third one relaxed 510 random, grown and altered starts, and any that split or came within 4.3 Å of its periodic image was dropped. r²SCAN+rVV10 at 450 eV on a 1×1 k-mesh shifted off Γ began to relax 18 of their low structures, and went on with 8, of which 3 had the full settings. A potential also chose some of the relaxations' steps, but every structure here ends on DFT's own forces (at most 0.06 eV/Å, or 0.08 in the other relaxed methods).", "definitions": "A cluster is heaped if an atom sits on top of others, or stands over 1.2 Å above one and clearly further from the slab, so an upright one counts. Any other is called flat, and can be tilted, puckered or even three-dimensional. Either may be a saddle. One under which a bond of the slab has parted counts apart, as reacted. Reactions, alloying and defects weren't searched for. But for their difference, the energies are of the lower of flat and heaped, and a positive binding is a gain.", "known_errors": "This method missed our own marks against measurements. In r²SCAN+rVV10, dimers' binding on metals had a median error of 47% (0.09 eV; always guessing the measured median gives 34%), too strong in 6 of 14, with the right sign in 10 of 11 changes over 0.1 eV. Lone atoms' binding, nearly all on metals, had a median error of 26% (0.53 eV; always guessing the measured median gives 15%), too strong in 21 of 26, with the right sign in 48 of 62 changes over 0.1 eV. Whether the flat cluster of six is the lower gave the observed wetting in 50 of 59 pairs, and wrongly said 'wets' in 9 and 'does not wet' in 0, while guessing that metals alone are wetted gets 50. No nitride, silica or passivated face was among these. A search of twice the effort from another seed, on 25 random pairs of this sort, ended over 0.1 eV lower for 8 of 129 structures and as much higher for 1 (by at most 1.2 eV, or 11% of that one's binding against free atoms). It found 6 forms that the first hadn't, and missed 3. With a denser mesh (and a metal one layer thicker) or a wider sheet, the binding per atom of 12 clusters of four against free atoms moved by at most 0.09 eV (2%). Heaped less flat moved by at most 0.11 eV (10% of its mean size), but for one case whose new search missed the lowest heap, by 2.0 eV.", "energies_eV": {"heaped less flat, for the whole cluster (positive if flat is lower)": {"r²SCAN+rVV10": -1.95, "PBEsol": -2.04, "rev-vdW-DF2": -1.68, "HSE06+D3(BJ)": -1.77}, "binding per atom, against lone adatoms": {"r²SCAN+rVV10": 1.52, "PBEsol": 1.67, "rev-vdW-DF2": 1.56, "HSE06+D3(BJ)": 1.55}, "binding of the last atom, against a lone adatom": {"r²SCAN+rVV10": 1.77, "PBEsol": 2.07, "rev-vdW-DF2": 1.81}, "binding per atom, against free atoms": {"r²SCAN+rVV10": 2.14, "PBEsol": 2.55, "rev-vdW-DF2": 2.42, "HSE06+D3(BJ)": 2.4}, "binding against two clusters, of 4 and 2 atoms": {"r²SCAN+rVV10": 1.33, "PBEsol": 1.44, "rev-vdW-DF2": 1.17, "HSE06+D3(BJ)": 1.28}, "binding against two clusters, of 3 and 3 atoms": {"r²SCAN+rVV10": 2.01, "PBEsol": 2.04, "rev-vdW-DF2": 1.69}}, "agreement_on_the_sign": {"heaped less flat, for the whole cluster (positive if flat is lower)": "all 4 methods agree", "binding per atom, against lone adatoms": "all 4 methods agree"}, "structures_in_r²SCAN+rVV10": {"surface_cell_ang": [[14.74, 0.0], [7.37, 12.76]], "flat": {"shape": "planar", "raised_atoms": 0, "distances_between_neighbours_ang": [2.88, 2.91, 2.91, 2.91, 2.98, 2.98, 3.82], "each_atom's_nearest_in_the_slab_ang": ["Se 3.61", "Se 2.87", "Se 3.36", "Se 2.86", "Se 3.18", "Se 3.03"], "heights_over_the_clean_slab's_highest_atom_but_H_ang": [3.28, 2.75, 3.18, 2.85, 3.02, 2.8], "largest_move_of_a_slab_atom_but_H_ang": 0.12, "bader_charge_e": 0.84, "atoms'_Hirshfeld_moments_muB": [0.0, 0.0, 0.0, 0.0, 0.0, 0.0], "moment_of_the_cell_muB": 0.0, "work_function_eV": 3.99, "binding_within_the_cluster_lifted_off_and_frozen_eV": 8.95, "binding_of_that_frozen_cluster_to_the_slab_eV": 1.95, "distance_to_its_periodic_image_ang": 6.7, "atoms_from_its_middle_ang": ["Bi 2.23 0.56 0.30", "Bi 1.39 -2.18 -0.23", "Bi -2.03 -0.51 0.20", "Bi -4.32 1.26 -0.13", "Bi 4.27 -1.46 0.04", "Bi -1.54 2.33 -0.18"], "nearest_slab_atoms_ang": ["Se -4.09 1.51 -2.97", "Se 1.51 -1.70 -3.05", "Se -0.37 1.57 -2.87", "Se 5.16 -1.70 -3.00", "Se -2.19 -1.73 -2.93"]}, "heaped": {"shape": "three-dimensional", "raised_atoms": 3, "distances_between_neighbours_ang": [2.98, 2.98, 2.98, 3.02, 3.03, 3.03, 3.11, 3.11, 3.11], "each_atom's_nearest_in_the_slab_ang": ["Se 3.27", "Se 3.32", "Se 6.14", "Se 6.13", "Se 3.30", "Se 6.15"], "heights_over_the_clean_slab's_highest_atom_but_H_ang": [2.73, 2.77, 5.88, 5.84, 2.78, 5.88], "largest_move_of_a_slab_atom_but_H_ang": 0.03, "bader_charge_e": 0.36, "atoms'_Hirshfeld_moments_muB": [0.0, 0.0, 0.0, 0.0, 0.0, 0.0], "moment_of_the_cell_muB": 0.0, "highest_filled_and_lowest_empty_level_on_the_mesh_from_the_vacuum_eV": [-5.07, -4.12], "binding_within_the_cluster_lifted_off_and_frozen_eV": 11.53, "binding_of_that_frozen_cluster_to_the_slab_eV": 1.31, "distance_to_its_periodic_image_ang": 11.7, "atoms_from_its_middle_ang": ["Bi -1.47 0.88 -1.58", "Bi 1.56 0.82 -1.54", "Bi -0.09 -1.70 1.57", "Bi -1.49 0.93 1.52", "Bi -0.01 -1.77 -1.54", "Bi 1.49 0.84 1.57"], "nearest_slab_atoms_ang": ["Se 0.01 -0.04 -4.34", "Se -1.81 3.16 -4.31", "Se 3.70 -0.06 -4.31", "Se -3.67 -0.06 -4.31", "Se -1.84 -3.22 -4.31", "Se 1.84 3.16 -4.31", "Se 1.86 -3.22 -4.31"]}}, "states_in_HSE06+D3(BJ)": {"flat": {"moment_of_the_cell_muB": 0.5, "work_function_eV": 3.9}, "heaped": {"moment_of_the_cell_muB": 0.0, "highest_filled_and_lowest_empty_level_on_the_mesh_from_the_vacuum_eV": [-5.22, -3.99]}, "clean slab": {"band_edges_from_the_vacuum_on_a_3x3_mesh_through_Gamma_eV": [-6.08, -4.12]}, "D3's_part_of_heaped_less_flat_which_can_jump_with_coordination_eV": 0.84}, "lone_adatom": {"binding_against_the_free_atom_eV": {"r²SCAN+rVV10": 0.62, "PBEsol": 0.88, "rev-vdW-DF2": 0.86, "HSE06+D3(BJ)": 0.85}, "in_r²SCAN+rVV10": {"each_atom's_nearest_in_the_slab_ang": ["Se 3.07, Se 3.07, Se 3.10"], "heights_over_the_clean_slab's_highest_atom_but_H_ang": [2.29], "largest_move_of_a_slab_atom_but_H_ang": 0.05, "bader_charge_e": 0.34, "atoms'_Hirshfeld_moments_muB": [1.8], "moment_of_the_cell_muB": 3.0, "highest_filled_and_lowest_empty_level_on_the_mesh_from_the_vacuum_eV": [-4.98, -4.57]}}, "free_atom's_unpaired_electrons": {"r²SCAN+rVV10": 3.0, "PBEsol": 3.0, "rev-vdW-DF2": 3.0, "HSE06+D3(BJ)": 3.0}, "clean_slab_in_r²SCAN+rVV10": {"band_edges_from_the_vacuum_on_a_3x3_mesh_through_Gamma_eV": [-5.95, -4.36]}, "other_runs": "Those of the lone adatom, the clean slab and the other references are in this pair's record of two atoms, and each smaller cluster's in its own.", "run_times": ["relaxations with a learned potential, and not DFT, 5 runs (54 atoms): 1 to 30 s each on one shared H100.", "search for a cluster's structures on the learned potential PET-MAD-S v1.6.0 (54 atoms): 367 s on 8 vCPUs (AMD EPYC).", "search for a cluster's structures on the learned potential PET-OMat-S v1.0.0 (54 atoms): 203 s on 8 vCPUs (Intel Xeon).", "r²SCAN+rVV10 points of a first look at a cluster, in the DFT code, 10 runs (54 atoms): 12 to 39 s each on one H100.", "r²SCAN+rVV10 points of a first look at a cluster (first steps chosen on PET-MAD-S v1.6.0, corrected to them), in the DFT code, 3 runs (54 atoms): 20 to 23 s each on one H100.", "r²SCAN+rVV10 points of a first look at a cluster (first steps chosen on PET-OMat-S v1.0.0, corrected to them), in the DFT code, 5 runs (54 atoms): 17 to 21 s each on one H100.", "r²SCAN+rVV10 points that relax a cluster, in the DFT code, 4 runs (54 atoms): 11 to 39 s each on one H100.", "r²SCAN+rVV10 points that relax a cluster (first steps chosen on PET-OMat-S v1.0.0, corrected to them), in the DFT code, 2 runs (54 atoms): 14 to 28 s each on one H100.", "r²SCAN+rVV10 points that relax a cluster, with the search for lower states, in the DFT code (54 atoms): 85 s on one H100.", "r²SCAN+rVV10 points that relax a cluster, with the search for lower states (first steps chosen on PET-OMat-S v1.0.0, corrected to them), in the DFT code, 2 runs (54 atoms): 35 to 39 s each on one H100.", "PBEsol points that relax a cluster, with the search for lower states, in the DFT code (54 atoms): 20 s on one H100.", "rev-vdW-DF2 points that relax a cluster, with the search for lower states, in the DFT code (54 atoms): 19 s on one H100.", "HSE06+D3(BJ) single point of a cluster on its slab, with the search for lower states, in the DFT code, 2 runs (54 atoms): 48 to 176 s each on one H100.", "r²SCAN+rVV10 single points of a cluster lifted off its slab, with the search for lower states, in the DFT code, 2 runs (6 atoms): 13 to 16 s each on one H100.", "PBEsol points that relax a cluster, with the search for lower states (first steps chosen on PET-OMat-S v1.0.0, corrected to them), in the DFT code (54 atoms): 23 s on one H100.", "rev-vdW-DF2 points that relax a cluster, with the search for lower states (first steps chosen on PET-OMat-S v1.0.0, corrected to them), in the DFT code (54 atoms): 23 s on one H100."]}